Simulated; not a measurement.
{"property": "local vibrational modes of a defect", "host": "bixbyite Sc₂O₃", "formula": "Sc2O3", "defect": "N on a site of O paired with a vacancy of Sc", "symbol": "N_O–v_Sc", "charge": "+1", "space_group_of_the_host": "Ia-3", "series": ["Local modes of N on a site of O paired with another defect, in bixbyite Sc₂O₃", "Local modes of N_O–v_Sc in bixbyite Sc₂O₃, by charge", "Local modes of N_O–v_Sc(+1) across hosts"], "method": "Every value is calculated by DFT, and not measured, in the plane-wave PAW program VASP 6.6.1, and is in the meta-GGA r²SCAN unless it's under another method's name. The cell has 80 sites, on the lattice of r²SCAN in our DFT code, with one mean-value k-point, a cutoff of 500 eV and the PAW files N_GW_new, O_GW_new and Sc_sv_GW. Its charge has a uniform background, and its forces no correction for that. Each run began with a rough one in PBEsol, from neutral atoms, whose mismatch in charge can set off a BRMIX warning there. The form and spin that it starts from were the lowest at this charge in HSE06, in a search of many sites, shapes and spins in our DFT code, on an earlier build, in which this charge is stable for some Fermi levels. That leaves out states whose carrier spreads into the host's bands. Such a search misses a lower form in about 4% of cases. r²SCAN relaxed that start, and moved the light atom (N#1) by ±0.02 Å along three axes. The other force constants began as the perfect supercell's in r²SCAN, with guessed springs for new bonds. Those that a local mode needs were then calculated, by further moves along it, until at least 95% of it lay along calculated moves. That analysis is by our own code. To compare methods, the screened hybrid HSE06 and the GGAs PBEsol and RPBE were each set to relax the defect in that cell, and to move it there along the highest of those modes, up to three (only the highest of a degenerate set), allowing for a small change in their shape. All keep that one lattice. Each method's own would change its values. There is no dispersion term, spin–orbit coupling, temperature or zero-point expansion of the lattice.", "lab_check": "For modes of heavier atoms, r²SCAN passed a check against 45 measured lines in semiconductors, with none in an oxide. It found no mode for one. Its harmonic values of the rest were 2.0% off on average and 9% at worst, and its changes between defects in one host were 8% off, with the right sign in 269 of the 270 that were over 3%. HSE06 was about 2% off, and PBEsol and RPBE 3 to 4% too low. Over both H and heavier atoms, 45 isotope shifts were 4.6% off. Most of the measured lines were read in abstracts, reviews and tables, and no mode in a gap of the host's bands was among them.", "known_error": "In 95 defects in oxides, nitrides and other crystals with wide gaps, a cell of about twice this size changed local modes by 0.5% on average and 2.6% at most, but for one that relaxed otherwise. A 2×2×2 k-mesh changed those of about 120 defects by 0.2% on average and 3% at most. Harder PAW files at 950 eV changed 115 defects' modes by 0.5% on average and 7% at most. Moving every atom changed three defects' by at most 0.2%. A mode near a band's edge can count as local in one cell and not in another, and one can be missed if it's weakly localised, above all in a gap, or if it lies mostly on a displaced neighbour. Under 1,000 cm⁻¹ HSE06's values, which come from its forces, are now and then rough. ", "definitions": "A local mode here lies outside the perfect crystal's phonon bands (over 1% above their top, or in a gap and 2.5% clear of them), and has at least 30% of its kinetic energy on the light atoms and their neighbours. The defect's other atoms may have modes of their own, which are given apart, and only where they were calculated and lie over 2% above the bands. The point group is that of the atoms within about 3 Å of the defect, to 0.05 Å. Modes that it makes degenerate are given as one, at their mean, since the cell's shape and its k-points can split them, and can lower the point group too. Wavenumbers are harmonic unless they're called anharmonic, and are for each element's commonest isotope. Whether a mode shows in infrared absorption or Raman scattering isn't calculated. A light atom's force constants and own wavenumbers are with every other atom held, along its three principal axes, and aren't lines of a spectrum. Its quartiles are those of the wavenumbers among which its kinetic energy along that axis is shared once all atoms move. Inside the host's bands these are rough, since they rest mostly on the perfect crystal's force constants, and are no sharp lines. A small v is a vacancy.", "structure_in_r²SCAN": {"shape": "One N lies between the sites, with 2 O at 1.37 to 1.38 Å and 2 Sc at 2.84 to 2.85 Å. A 6-fold site of Sc is empty, 1.21 Å from the N. A 4-fold site of O is empty, 2.22 Å from the N. The two empty sites are 2.12 Å apart.", "point_group": "C1", "atoms_Å": {"N#1": "0.000 0.000 0.000", "O#2": "-0.279 -1.234 0.516", "O#3": "1.189 0.479 0.502", "Sc#4": "0.435 2.117 1.837", "Sc#5": "-2.041 -0.698 1.855"}, "largest_force_left_eV/Å": 0.005}, "electrons_in_r²SCAN": {"net_spin_μB": 1, "moments_in_the_atoms'_spheres_μB": {"N#1": 0.54, "O#2": 0.1, "O#3": 0.11}, "least_gap_within_one_spin_at_the_k_point_eV": 2.78, "energies_of_other_net_spins_above_it_unrelaxed_eV": {"3 μB": 4.21}}, "top_of_the_host's_phonon_bands_in_r²SCAN": "703 cm⁻¹, from the force constants of a perfect cell of 160 sites. Those lack the long-range field of the longest longitudinal optical waves, which may lie higher, or in a gap. Without that field a gap among the optical bands can also close, and a mode in it then isn't listed.", "local_modes": [{"r²SCAN_wavenumber_cm⁻¹": 1057, "degeneracy": 1, "lies": "50% above the host's phonon bands", "shares_of_its_kinetic_energy": {"N#1": 0.55, "O#2": 0.25, "O#3": 0.2}, "moves_for_a_longest_of_1": {"N#1": "-0.56 0.56 -0.61", "O#2": "0.04 -0.54 0.31", "O#3": "0.48 0.03 0.28"}, "changes_of_bonds_with_those_moves": {"N#1–O#2": 1.22, "N#1–O#3": 1.04, "N#1–Sc#5": 0.13}, "direction_of_N#1's_move": "3° from a ⟨111⟩ direction", "isotopes_in_r²SCAN": [{"change": "¹⁵N in place of ¹⁴N at N#1", "wavenumber_cm⁻¹": 1037, "shift_cm⁻¹": -19.5}], "by_method_cm⁻¹": {"r²SCAN": 1057, "HSE06": 1121, "PBEsol": 1045, "RPBE": 1026}, "methods'_range_as_%_of_their_mean": 9.0}, {"r²SCAN_wavenumber_cm⁻¹": 861, "degeneracy": 1, "lies": "23% above the host's phonon bands", "motion": "N#1 moves to and fro between O#2 and O#3, lengthening one distance as it shortens the other: an asymmetric stretch.", "shares_of_its_kinetic_energy": {"N#1": 0.55, "O#3": 0.18, "O#2": 0.16}, "moves_for_a_longest_of_1": {"N#1": "-0.69 -0.72 -0.04", "O#2": "0.09 0.47 -0.16", "O#3": "0.49 0.13 0.19", "Sc#4": "-0.04 0.03 0.03"}, "changes_of_bonds_with_those_moves": {"N#1–O#2": -1.28, "N#1–O#3": 1.4, "N#1–Sc#4": 0.71, "N#1–Sc#5": -0.68}, "direction_of_N#1's_move": "3° from a ⟨110⟩ direction", "isotopes_in_r²SCAN": [{"change": "¹⁵N in place of ¹⁴N at N#1", "wavenumber_cm⁻¹": 846, "shift_cm⁻¹": -15.7}], "by_method_cm⁻¹": {"r²SCAN": 861, "HSE06": 960, "PBEsol": 881, "RPBE": 840}, "methods'_range_as_%_of_their_mean": 13.5}], "light_atoms_in_r²SCAN": [{"atom": "N#1", "neighbours_Å": {"O#2": 1.366, "O#3": 1.377, "Sc#4": 2.837, "Sc#5": 2.845}, "principal_axes": [{"axis": "0.57 -0.55 0.61", "force_constant_eV/Å²": 35.3, "own_wavenumber_cm⁻¹": 828, "quartiles_cm⁻¹": [250, 1060, 1060]}, {"axis": "-0.68 -0.74 -0.03", "force_constant_eV/Å²": 23.9, "own_wavenumber_cm⁻¹": 682, "quartiles_cm⁻¹": [270, 860, 860]}, {"axis": "-0.47 0.39 0.79", "force_constant_eV/Å²": 2.31, "own_wavenumber_cm⁻¹": 212, "quartiles_cm⁻¹": [190, 210, 210]}]}], "bonds_by_method_Å": {"mean from N#1 to O#2 and O#3": {"r²SCAN": 1.371, "HSE06": 1.355, "PBEsol": 1.364, "RPBE": 1.379}}, "host_crystal": {"primitive_cell_Å": ["4.9169 4.9169 4.9169", "4.9169 -4.9169 -4.9169", "-4.9169 4.9169 -4.9169"], "supercell_matrices": {"80 sites": [[1, 0, 1], [0, 1, 1], [-1, -1, 0]]}}, "run_times": ["r²SCAN relaxation, force constants and local modes, in VASP, in the small cell (79 atoms): 8,169 s on 16 vCPUs (AMD EPYC).", "HSE06 relaxation and displacements, in VASP, in the small cell (79 atoms): 11,065 s on 32 vCPUs (AMD EPYC).", "PBEsol relaxation and displacements, in VASP, in the small cell (79 atoms): 1,998 s on 16 vCPUs (AMD EPYC).", "RPBE relaxation and displacements, in VASP, in the small cell (79 atoms): 1,586 s on 16 vCPUs (AMD EPYC).", "r²SCAN single point at another spin, in VASP, in the small cell (79 atoms): 352 s on 16 vCPUs (AMD EPYC)."]}